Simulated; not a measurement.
{"series": "Solutes and the host's own atoms diffusing along the coincidence interface of Rh(111) with hcp Co(0001)", "what_changes": "the moving element", "about": "These values are gathered from the members' own records, and the series may have further members that aren't given here. A pair of members is compared in the methods that have both. The methods disagree on it if two put it in opposite orders, each by more than any stated margin, and it's otherwise too close to tell if one is within that margin. Signs are counted likewise. A percentage is null where the mean size is within the margin. Agreement between methods doesn't show that they're right.", "quantities": [{"quantity": "activation energy in the easiest direction, in eV", "methods_and_checks": ["Each activation energy counts from the lowest state in its own cell, so an interface that binds the mover can have a higher one than the crystal and still carry more. H, B, C, N and O were made to travel only as interstitials. Guests weren't tried inside the liner or cap. This sort missed its lab check, of activation energies along wires' interfaces. Differences between liners or caps were off by 0.39 eV, or 128% of their measured size. Real liners and caps are often amorphous, and ours are crystals."], "members": [{"member": "H"}, {"member": "B"}, {"member": "C"}, {"member": "N"}, {"member": "O"}, {"member": "Si"}, {"member": "P"}, {"member": "S"}, {"member": "Cl"}, {"member": "Rh's own atoms"}]}, {"quantity": "segregation energy of the lowest state, in eV (negative where it's bound)", "methods_and_checks": ["Each activation energy counts from the lowest state in its own cell, so an interface that binds the mover can have a higher one than the crystal and still carry more. H, B, C, N and O were made to travel only as interstitials. Guests weren't tried inside the liner or cap. This sort missed its lab check, of activation energies along wires' interfaces. Differences between liners or caps were off by 0.39 eV, or 128% of their measured size. Real liners and caps are often amorphous, and ours are crystals."], "members": [{"member": "H"}, {"member": "B"}, {"member": "C"}, {"member": "N"}, {"member": "O"}, {"member": "Si"}, {"member": "P"}, {"member": "S"}, {"member": "Cl"}]}, {"quantity": "activation energy in the easiest direction less the perfect crystal's, in eV", "methods_and_checks": ["Each activation energy counts from the lowest state in its own cell, so an interface that binds the mover can have a higher one than the crystal and still carry more. H, B, C, N and O were made to travel only as interstitials. Guests weren't tried inside the liner or cap. This sort missed its lab check, of activation energies along wires' interfaces. Differences between liners or caps were off by 0.39 eV, or 128% of their measured size. Real liners and caps are often amorphous, and ours are crystals."], "members": [{"member": "H"}, {"member": "B"}, {"member": "C"}, {"member": "N"}, {"member": "O"}, {"member": "Si"}, {"member": "P"}, {"member": "S"}, {"member": "Cl"}, {"member": "Rh's own atoms"}]}, {"quantity": "activation energy of that mover's dilute flux in the easiest direction less the perfect crystal's, in eV (with the segregation energy counted)", "methods_and_checks": ["Each activation energy counts from the lowest state in its own cell, so an interface that binds the mover can have a higher one than the crystal and still carry more. H, B, C, N and O were made to travel only as interstitials. Guests weren't tried inside the liner or cap. This sort missed its lab check, of activation energies along wires' interfaces. Differences between liners or caps were off by 0.39 eV, or 128% of their measured size. Real liners and caps are often amorphous, and ours are crystals."], "members": [{"member": "H"}, {"member": "B"}, {"member": "C"}, {"member": "N"}, {"member": "O"}, {"member": "Si"}, {"member": "P"}, {"member": "S"}, {"member": "Cl"}]}]}